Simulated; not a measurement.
{"material": "P6₃/mmc Zr(0001) on Pbca ZnAs(001)", "family": "metals on semiconductors and insulators", "design": {"substrate": "ZnAs", "film": "Zr", "fit": 1}, "method": "One abrupt interface between two stoichiometric slabs in vacuum, at 0 K, with the film strained to the substrate. Indices are on the axes of each space group's standard setting. Each crystal was relaxed beforehand in r²SCAN+rVV10 in VASP. The learned potential PET-MAD ranked its faces and endings, and with D3 chose the arrangement, and but for magnetic metals and some other magnets set the film's thinning and inner displacements and each slab's far face, which DFT holds as they are. r²SCAN+rVV10 in our DFT code (PAW, 480 eV, dipole correction) relaxed up to 6 Å on each side of the interface, and the same atoms of each slab alone, for up to three pairs of endings. The values are those of the pair with the highest work of separation less the cost of its two cuts, which is the potential's less what the bare slabs gain in DFT. Band edges are those of the unstrained bulk crystals in HSE06, plus any spin–orbit shift, lined up by the atoms' potentials in each slab's middle, and followed to the interface along any field there. The spin–orbit shifts of ZnAs are from r²SCAN in VASP.", "check_against_measurements": {"summary": "The barriers were compared with published measurements on 249 pairs, whatever face was measured and with a pair's two barriers related by its measured gap, and were 0.45 eV off for electrons and 0.53 for holes (root mean square), with the largest misses on wide gaps. Their differences between two substrates under one metal beat predicting none, though for electrons only narrowly without the gaps of over 5 eV, but those between two metals on one substrate didn't: they were 0.44 eV off against 0.38, though 70% of those measured at 0.2 eV or more had the right sign. The works were compared with those of 62 pairs, mostly from liquid drops on ceramics or glass and then raised by 28% (the median by which the solid metals' calculated surface energies exceed their liquids' measured surface tensions), and were 0.76 J/m² too high on average, most of all on nitrides, SiC and diamond, and their differences were worse than predicting none (1.04 against 0.54 J/m²). The dipole is unchecked. Where two metals' barriers were calculated to differ by 0.65 eV or more, the measured difference was typically a third of that, so a ranking of metals is the calculation's, and may not hold in real contacts. The 25 electron barriers that were calculated at 0.6 eV or less, with 1.5 eV or more for holes, were 0.5 eV too low on average. About a fifth of the library was added after this comparison: most of its magnets, ordered alloys and semimetals, every crystal of over 24 atoms, and those with Pr, Nd or a noble gas. Eleven electron barriers with those metals, seven of them Cr's, were then 0.77 eV off, or 0.43 without Cr on BN, which was 2.2 eV too low. Three more were stopped unfinished.", "properties": {"electron barrier": {"bar": "missed, with an error in a change of substrate of 0.63 eV, against a bar of 0.40 and 1.31 for predicting no change", "least_change_taken_as_resolved": "0.65 eV"}, "hole barrier": {"bar": "missed, with an error in a change of substrate of 0.80 eV, against a bar of 0.40 and 1.71 for predicting no change", "least_change_taken_as_resolved": "0.8 eV"}}, "failed": {"a barrier's change between two metals on one substrate": "an error of 0.44 eV, against a bar of 0.40 and 0.38 for predicting no change", "work of separation": "an error in a change of 1.04 J/m², against a bar of 0.45 and 0.54 for predicting no change"}}, "known_limit": "Against measurements of liquid metals on crystals with a gap, this method's works of separation did worse than predicting no change. They are those of ideal, clean faces, and can be many times the measured ones, above all on diamond, SiC and nitrides.", "warnings": ["Nothing tests how far the two crystals would react in time, or whether this interface could be grown. Other faces, endings or oxygen contents can give very different values."], "caution": "Some of these results are doubtful; see the notes after them.", "substrate": {"formula": "ZnAs", "space_group": "Pbca", "lattice_lengths_A": [5.661, 7.215, 7.531], "face": "(001)", "cells_in_the_ending": 1, "outer_planes_before_relaxing": "Zn₂As₂, Zn₂As₂ at 1.9 Å", "on_the_relaxed_bare_face": "each element's outermost atom lies at a depth of 0.0 Å for As and 0.6 Å for Zn", "hse06_gap_eV": 0.91, "r2scan_rvv10_gap_without_spin_orbit_coupling_eV": 0.78, "spin_orbit_coupling_included": true, "bare_ionisation_energy_eV": 4.85, "bare_electron_affinity_eV": 3.94}, "film": {"formula": "Zr", "space_group": "P6_3/mmc", "lattice_lengths_A": [3.236, 3.236, 5.14], "face": "(0001)", "cells_in_the_ending": 1, "outer_planes_before_relaxing": "Zr, Zr at 2.6 Å", "note": "The lattice lengths are the unstrained crystal's, and the bare levels the strained film's.", "bare_work_function_eV": 4.42}, "fit": "14 cells of Zr(0001) on 3 of ZnAs(001), with [1-100] along [100], in 122.5 Å² and 214 atoms; the film is strained by +1.0% and −4.5% in the plane and +0.9% along its normal", "values": {"electron_barrier_eV": 0.63, "hole_barrier_eV": 0.28, "work_of_separation_J_per_m2": 2.69, "shortest_distance_across_A": 2.59, "interface_dipole_eV": -0.14}, "standard_errors": {}, "definitions": {"electron_barrier_eV": "The substrate's conduction edge less the Fermi level.", "hole_barrier_eV": "The Fermi level less the substrate's valence edge.", "work_of_separation_J_per_m2": "The energy to part the interface into two relaxed slabs, with the film still strained.", "shortest_distance_across_A": "The shortest distance between an atom of the substrate and one of the film.", "interface_dipole_eV": "How far joining raises the film's levels against the substrate's, from where a common vacuum level puts them."}, "search": ["the learned potential PET-MAD, with D3's dispersion, relaxed 32 placings, and has a work of separation of 2.90 J/m² for this one", "ZnAs ends, before relaxing and in one cell of its face, in Zn₂As₂, Zn₂As₂ at 1.9 Å", "Zr ends, before relaxing and in one cell of its face, in Zr, Zr at 2.6 Å"], "other_endings": [], "bonding": "shortest distance across 2.59 Å (Zr–As, the film's atom first); contacts within 1.17 times their covalent radii and 0.7 Å of both atoms' shortest: Zr–As 22.9 per nm² at 2.59–3.20 Å, Zr–Zn 20.4 per nm² at 2.72–3.17 Å", "structure": {"cell_A": [[5.661, 0.0, 0.0], [0.0, 21.644, 0.0], [0.0, 0.0, 46.08]], "symbols": "Zn Zn As As As As Zn Zn Zn Zn As As As As Zn Zn Zn Zn As As As As Zn Zn Zn Zn As As As As Zn Zn Zn Zn As As As As Zn Zn Zn Zn As As As As Zn Zn Zn Zn As As As As Zn Zn Zn Zn As As As As Zn Zn Zn Zn As As As As Zn Zn Zn Zn As As As As Zn Zn Zn Zn As As As As Zn Zn Zn Zn As As As As Zn Zn Zn Zn As As As As Zn Zn Zn Zn As As As As Zn Zn Zn Zn As As As As Zn Zn Zn Zn As As As As Zn Zn Zn Zn As As As As Zn Zn Zn Zn As As As As Zn Zn Zr Zr Zr Zr Zr Zr Zr Zr Zr Zr Zr Zr Zr Zr Zr Zr Zr Zr Zr Zr Zr Zr Zr Zr Zr Zr Zr Zr Zr Zr Zr Zr Zr Zr Zr Zr Zr Zr Zr Zr Zr Zr Zr Zr Zr Zr Zr Zr Zr Zr Zr Zr Zr Zr Zr Zr Zr Zr Zr Zr Zr Zr Zr Zr Zr Zr Zr Zr Zr Zr", "substrate_atoms": 144, "positions_from_the_learned_potential_A": [[2.89, 6.19, 7.09], [5.59, 2.58, 7.09], [3.6, 4.0, 6.54], [4.89, 0.39, 6.54], [2.08, 3.06, 8.2], [0.74, 6.67, 8.2], [3.31, 1.01, 8.5], [5.17, 4.62, 8.5], [0.28, 0.87, 10.18], [2.55, 4.47, 10.18], [4.86, 3.09, 10.44], [3.63, 6.69, 10.44], [0.78, 4.14, 11.95], [2.05, 0.53, 11.95], [5.44, 6.38, 12.19], [3.05, 2.77, 12.19], [2.61, 6.38, 13.95], [0.22, 2.77, 13.95], [3.61, 4.14, 14.19], [4.88, 0.53, 14.19], [2.05, 3.07, 15.72], [0.78, 6.68, 15.72], [3.05, 0.84, 15.96], [5.44, 4.44, 15.96], [0.22, 0.84, 17.72], [2.61, 4.44, 17.72], [4.88, 3.07, 17.96], [3.61, 6.68, 17.96], [0.78, 4.14, 19.49], [2.05, 0.53, 19.49], [5.44, 6.38, 19.73], [3.05, 2.77, 19.73], [2.61, 6.38, 21.48], [0.22, 2.77, 21.48], [3.61, 4.14, 21.72], [4.88, 0.53, 21.72], [2.03, 3.13, 23.26], [0.84, 6.6, 23.17], [2.96, 0.91, 23.35], [5.45, 4.43, 23.48], [5.55, 0.64, 25.33], [2.73, 4.4, 25.24], [4.98, 3.04, 25.52], [4.12, 6.73, 25.85], [1.8, 4.61, 27.52], [1.73, 0.32, 27.05], [4.78, 4.84, 27.29], [3.24, 2.38, 27.12], [2.89, 13.41, 7.09], [5.59, 9.8, 7.09], [3.6, 11.21, 6.54], [4.89, 7.61, 6.54], [2.08, 10.28, 8.2], [0.74, 13.88, 8.2], [3.31, 8.22, 8.5], [5.17, 11.83, 8.5], [0.28, 8.08, 10.18], [2.55, 11.69, 10.18], [4.86, 10.3, 10.44], [3.63, 13.91, 10.44], [0.78, 11.36, 11.95], [2.05, 7.75, 11.95], [5.44, 13.59, 12.19], [3.05, 9.99, 12.19], [2.61, 13.59, 13.95], [0.22, 9.99, 13.95], [3.61, 11.36, 14.19], [4.88, 7.75, 14.19], [2.05, 10.29, 15.72], [0.78, 13.9, 15.72], [3.05, 8.05, 15.96], [5.44, 11.66, 15.96], [0.22, 8.05, 17.72], [2.61, 11.66, 17.72], [4.88, 10.29, 17.96], [3.61, 13.9, 17.96], [0.78, 11.36, 19.49], [2.05, 7.75, 19.49], [5.44, 13.59, 19.73], [3.05, 9.99, 19.73], [2.61, 13.59, 21.48], [0.22, 9.99, 21.48], [3.61, 11.36, 21.72], [4.88, 7.75, 21.72], [1.91, 10.33, 23.16], [0.86, 13.88, 23.21], [3.42, 8.4, 23.55], [5.08, 11.9, 23.72], [1.1, 8.29, 24.86], [1.95, 11.89, 24.98], [4.85, 9.77, 24.97], [3.72, 13.51, 25.31], [1.22, 11.02, 27.16], [2.46, 8.18, 26.95], [5.41, 13.14, 27.12], [3.93, 10.89, 26.94], [2.89, 20.62, 7.09], [5.59, 17.01, 7.09], [3.6, 18.43, 6.54], [4.89, 14.82, 6.54], [2.08, 17.49, 8.2], [0.74, 21.1, 8.2], [3.31, 15.44, 8.5], [5.17, 19.05, 8.5], [0.28, 15.3, 10.18], [2.55, 18.9, 10.18], [4.86, 17.52, 10.44], [3.63, 21.12, 10.44], [0.78, 18.57, 11.95], [2.05, 14.96, 11.95], [5.44, 20.81, 12.19], [3.05, 17.2, 12.19], [2.61, 20.81, 13.95], [0.22, 17.2, 13.95], [3.61, 18.57, 14.19], [4.88, 14.96, 14.19], [2.05, 17.5, 15.72], [0.78, 21.11, 15.72], [3.05, 15.27, 15.96], [5.44, 18.87, 15.96], [0.22, 15.27, 17.72], [2.61, 18.87, 17.72], [4.88, 17.5, 17.96], [3.61, 21.11, 17.96], [0.78, 18.57, 19.49], [2.05, 14.96, 19.49], [5.44, 20.81, 19.73], [3.05, 17.2, 19.73], [2.61, 20.81, 21.48], [0.22, 17.2, 21.48], [3.61, 18.57, 21.72], [4.88, 14.96, 21.72], [2.01, 17.51, 23.24], [0.73, 21.14, 23.29], [3.16, 15.31, 23.53], [5.44, 18.89, 23.48], [0.6, 15.63, 24.87], [2.68, 18.68, 25.26], [4.9, 17.53, 25.54], [3.3, 21.09, 25.31], [2.25, 18.46, 27.7], [1.26, 15.25, 27.23], [4.5, 20.15, 27.21], [3.88, 15.51, 26.89], [0.4, 20.81, 39.54], [1.45, 19.27, 37.1], [0.39, 20.82, 34.47], [1.39, 19.21, 31.95], [0.67, 20.61, 29.22], [0.4, 2.26, 39.54], [1.45, 0.72, 37.1], [0.39, 2.27, 34.47], [1.62, 0.74, 31.62], [0.37, 2.39, 28.23], [3.23, 0.72, 39.54], [4.28, 20.82, 37.1], [3.22, 0.72, 34.47], [4.43, 20.9, 32.05], [3.56, 0.67, 29.28], [0.4, 5.35, 39.54], [1.45, 3.81, 37.1], [0.39, 5.36, 34.47], [1.46, 3.83, 31.9], [0.34, 5.55, 29.62], [3.23, 3.81, 39.54], [4.28, 2.27, 37.1], [3.22, 3.81, 34.47], [4.45, 2.24, 31.9], [3.4, 3.68, 29.6], [0.4, 8.45, 39.54], [1.45, 6.9, 37.1], [0.39, 8.45, 34.47], [1.68, 7.08, 31.86], [5.39, 8.59, 27.56], [3.23, 6.9, 39.54], [4.28, 5.36, 37.1], [3.22, 6.91, 34.47], [4.32, 5.51, 31.99], [3.16, 6.63, 29.02], [0.4, 11.54, 39.54], [1.45, 10.0, 37.1], [0.39, 11.54, 34.47], [1.39, 10.08, 32.0], [5.43, 11.43, 29.35], [3.23, 9.99, 39.54], [4.28, 8.45, 37.1], [3.22, 10.0, 34.47], [4.65, 8.48, 31.13], [2.68, 9.83, 29.22], [0.4, 14.63, 39.54], [1.45, 13.09, 37.1], [0.39, 14.64, 34.47], [1.54, 13.05, 31.4], [5.46, 14.67, 29.44], [3.23, 13.08, 39.54], [4.28, 11.54, 37.1], [3.22, 13.09, 34.47], [4.2, 11.47, 31.97], [2.71, 13.12, 28.26], [0.4, 17.72, 39.54], [1.45, 16.18, 37.1], [0.39, 17.73, 34.47], [1.42, 16.12, 32.0], [5.46, 17.55, 28.22], [3.23, 16.18, 39.54], [4.28, 14.64, 37.1], [3.22, 16.18, 34.47], [4.17, 14.54, 32.01], [2.73, 16.19, 29.39], [3.23, 19.27, 39.54], [4.28, 17.73, 37.1], [3.22, 19.27, 34.47], [4.43, 17.51, 31.69], [3.45, 19.41, 29.79]], "relaxed_positions_A": [[2.89, 6.19, 7.09], [5.59, 2.58, 7.09], [3.6, 4.0, 6.54], [4.89, 0.39, 6.54], [2.08, 3.06, 8.2], [0.74, 6.67, 8.2], [3.31, 1.01, 8.5], [5.17, 4.62, 8.5], [0.28, 0.87, 10.18], [2.55, 4.47, 10.18], [4.86, 3.09, 10.44], [3.63, 6.69, 10.44], [0.78, 4.14, 11.95], [2.05, 0.53, 11.95], [5.44, 6.38, 12.19], [3.05, 2.77, 12.19], [2.61, 6.38, 13.95], [0.22, 2.77, 13.95], [3.61, 4.14, 14.19], [4.88, 0.53, 14.19], [2.05, 3.07, 15.72], [0.78, 6.68, 15.72], [3.05, 0.84, 15.96], [5.44, 4.44, 15.96], [0.22, 0.84, 17.72], [2.61, 4.44, 17.72], [4.88, 3.07, 17.96], [3.61, 6.68, 17.96], [0.78, 4.14, 19.49], [2.05, 0.53, 19.49], [5.44, 6.38, 19.73], [3.05, 2.77, 19.73], [2.61, 6.38, 21.48], [0.22, 2.77, 21.48], [3.61, 4.14, 21.72], [4.88, 0.53, 21.72], [2.04, 3.13, 23.27], [0.83, 6.58, 23.16], [2.97, 0.91, 23.4], [5.44, 4.41, 23.5], [5.62, 0.65, 25.33], [2.76, 4.36, 25.28], [5.0, 3.02, 25.53], [4.13, 6.72, 25.79], [1.84, 4.62, 27.56], [1.75, 0.28, 27.06], [4.78, 4.81, 27.3], [3.26, 2.39, 27.14], [2.89, 13.41, 7.09], [5.59, 9.8, 7.09], [3.6, 11.21, 6.54], [4.89, 7.61, 6.54], [2.08, 10.28, 8.2], [0.74, 13.88, 8.2], [3.31, 8.22, 8.5], [5.17, 11.83, 8.5], [0.28, 8.08, 10.18], [2.55, 11.69, 10.18], [4.86, 10.3, 10.44], [3.63, 13.91, 10.44], [0.78, 11.36, 11.95], [2.05, 7.75, 11.95], [5.44, 13.59, 12.19], [3.05, 9.99, 12.19], [2.61, 13.59, 13.95], [0.22, 9.99, 13.95], [3.61, 11.36, 14.19], [4.88, 7.75, 14.19], [2.05, 10.29, 15.72], [0.78, 13.9, 15.72], [3.05, 8.05, 15.96], [5.44, 11.66, 15.96], [0.22, 8.05, 17.72], [2.61, 11.66, 17.72], [4.88, 10.29, 17.96], [3.61, 13.9, 17.96], [0.78, 11.36, 19.49], [2.05, 7.75, 19.49], [5.44, 13.59, 19.73], [3.05, 9.99, 19.73], [2.61, 13.59, 21.48], [0.22, 9.99, 21.48], [3.61, 11.36, 21.72], [4.88, 7.75, 21.72], [1.93, 10.29, 23.15], [0.85, 13.88, 23.19], [3.43, 8.37, 23.62], [5.1, 11.9, 23.72], [1.02, 8.19, 24.95], [1.93, 11.78, 25.04], [4.87, 9.8, 24.99], [3.67, 13.47, 25.31], [1.14, 10.97, 27.23], [2.48, 8.15, 26.99], [5.3, 13.11, 27.17], [3.87, 10.82, 26.99], [2.89, 20.62, 7.09], [5.59, 17.01, 7.09], [3.6, 18.43, 6.54], [4.89, 14.82, 6.54], [2.08, 17.49, 8.2], [0.74, 21.1, 8.2], [3.31, 15.44, 8.5], [5.17, 19.05, 8.5], [0.28, 15.3, 10.18], [2.55, 18.9, 10.18], [4.86, 17.52, 10.44], [3.63, 21.12, 10.44], [0.78, 18.57, 11.95], [2.05, 14.96, 11.95], [5.44, 20.81, 12.19], [3.05, 17.2, 12.19], [2.61, 20.81, 13.95], [0.22, 17.2, 13.95], [3.61, 18.57, 14.19], [4.88, 14.96, 14.19], [2.05, 17.5, 15.72], [0.78, 21.11, 15.72], [3.05, 15.27, 15.96], [5.44, 18.87, 15.96], [0.22, 15.27, 17.72], [2.61, 18.87, 17.72], [4.88, 17.5, 17.96], [3.61, 21.11, 17.96], [0.78, 18.57, 19.49], [2.05, 14.96, 19.49], [5.44, 20.81, 19.73], [3.05, 17.2, 19.73], [2.61, 20.81, 21.48], [0.22, 17.2, 21.48], [3.61, 18.57, 21.72], [4.88, 14.96, 21.72], [2.02, 17.5, 23.24], [0.74, 21.13, 23.26], [3.17, 15.3, 23.59], [5.44, 18.88, 23.5], [0.61, 15.57, 24.9], [2.69, 18.66, 25.3], [4.9, 17.48, 25.53], [3.35, 21.07, 25.33], [2.22, 18.44, 27.71], [1.2, 15.2, 27.27], [4.65, 20.19, 27.19], [3.85, 15.46, 26.93], [0.4, 20.78, 39.58], [1.46, 19.24, 37.14], [0.39, 20.78, 34.51], [1.45, 19.16, 31.95], [0.74, 20.56, 29.27], [0.4, 2.23, 39.58], [1.46, 0.68, 37.14], [0.39, 2.23, 34.51], [1.64, 0.73, 31.64], [0.43, 2.36, 28.38], [3.23, 0.68, 39.58], [4.29, 20.78, 37.14], [3.22, 0.68, 34.51], [4.4, 20.84, 32.08], [3.58, 0.64, 29.29], [0.4, 5.32, 39.58], [1.46, 3.78, 37.14], [0.39, 5.32, 34.51], [1.43, 3.79, 31.88], [0.33, 5.53, 29.63], [3.23, 3.77, 39.58], [4.29, 2.23, 37.14], [3.22, 3.78, 34.51], [4.48, 2.15, 31.93], [3.45, 3.66, 29.63], [0.4, 8.41, 39.58], [1.46, 6.87, 37.14], [0.39, 8.42, 34.51], [1.7, 7.07, 31.91], [5.35, 8.54, 27.63], [3.23, 6.86, 39.58], [4.29, 5.32, 37.14], [3.22, 6.87, 34.51], [4.32, 5.48, 32.02], [3.2, 6.62, 29.13], [0.4, 11.5, 39.58], [1.46, 9.96, 37.14], [0.39, 11.51, 34.51], [1.44, 10.08, 32.04], [5.35, 11.39, 29.43], [3.23, 9.96, 39.58], [4.29, 8.41, 37.14], [3.22, 9.96, 34.51], [4.64, 8.49, 31.21], [2.63, 9.75, 29.28], [0.4, 14.59, 39.58], [1.46, 13.05, 37.14], [0.39, 14.6, 34.51], [1.53, 13.03, 31.45], [5.4, 14.67, 29.48], [3.23, 13.05, 39.58], [4.29, 11.51, 37.14], [3.22, 13.05, 34.51], [4.28, 11.45, 32.07], [2.6, 13.07, 28.3], [0.4, 17.69, 39.58], [1.46, 16.14, 37.14], [0.39, 17.69, 34.51], [1.48, 16.06, 32.07], [5.41, 17.53, 28.23], [3.23, 16.14, 39.58], [4.29, 14.6, 37.14], [3.22, 16.15, 34.51], [4.24, 14.53, 32.08], [2.68, 16.19, 29.43], [3.23, 19.23, 39.58], [4.29, 17.69, 37.14], [3.22, 19.24, 34.51], [4.45, 17.47, 31.69], [3.51, 19.41, 29.73]], "largest_force_eV_per_A": 0.059}, "notes_on_the_results": {"warnings": ["The joined cell has rearranged, moving an atom of Zn in ZnAs by 1.9 Å and an atom of Zr in Zr by 1.8 Å, and another search could end elsewhere.", "The crystals have begun to react or mix, and the values include that. These atoms have lost at least half of their shortest bonds to their own crystal, and are bonded to the other: 1 As of ZnAs (from As to Zr).", "The comparison with measurements had no search of the whole zone, and took every spin–orbit shift from r²SCAN, so it doesn't test how the edges of ZnAs are found here."]}, "run_times": ["structure search with the learned potential PET-MAD and D3 (214 atoms): 429 s on 16 vCPUs (Intel Xeon).", "r²SCAN+rVV10 potentials and edges of a bulk crystal in our DFT code (16 atoms): 7 s on 16 vCPUs (AMD EPYC).", "HSE06 band edges of a bulk crystal in our DFT code (16 atoms): 13 s on 16 vCPUs (AMD EPYC).", "r²SCAN+rVV10 relaxation of a slab in our DFT code (214 atoms): 684 s on 60 vCPUs (AMD EPYC).", "r²SCAN+rVV10 single point of a slab in our DFT code (214 atoms): 539 s on 60 vCPUs (Intel Xeon).", "r²SCAN+rVV10 relaxation of a slab in our DFT code, 2 runs (70 to 144 atoms): 425 to 607 s each on 16 vCPUs (Intel Xeon).", "r²SCAN+rVV10 single point of a slab in our DFT code, 2 runs (70 to 144 atoms): 176 to 319 s each on 16 vCPUs (Intel Xeon).", "HSE06 band edges of ZnAs, at listed points and over the zone, in our DFT code (16 atoms): 15 s on 16 vCPUs (AMD EPYC)."]}